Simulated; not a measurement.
{"formula": "(Cl2)(AsF6)", "space_group": "C2/m", "property": "effective masses", "method": {"name": "r²SCAN+rVV10 without spin–orbit coupling or phonons, as the bare bands' conductivity masses, averaged over each edge's carriers at 300 K", "program": "The DFT code and BoltzTraP2 26.3.1"}, "notes": ["A carrier's mass is the harmonic mean over directions.", "The distance to the next band is the least at one k-point, among the states within 0.1 eV of the edge.", "A density-of-states mass gives the effective density of states at 300 K, and can lie under the conductivity mass where a band isn't parabolic.", "Values are capped at 50 mₑ. A heavier mass is only rough, and the interpolation's noise can make it far too light.", "Coordinates of k are in the reciprocal axes of the conventional cell."], "caution": "Some of these results are doubtful; see the notes after them.", "values": {"electron_mass_mₑ": 11, "electron_masses_by_direction_mₑ": {"along a": 6.7, "along b": 8.9, "normal to the ab plane": "over 50"}, "electron_density_of_states_mass_mₑ": 15, "effective_density_of_conduction_states_at_300_K_per_cm3": 1.4e+21, "conduction_bottom_at": "zone-boundary point k = (1, 0, 0)", "distance_to_the_next_conduction_band_eV": 2.92, "hole_mass_mₑ": 11, "hole_masses_by_direction_mₑ": {"along b": 6.3, "at 18° from [10−1]": 12, "at 20° from [101]": 29}, "hole_density_of_states_mass_mₑ": 7.5, "effective_density_of_valence_states_at_300_K_per_cm3": 5.1e+20, "valence_top_at": "zone-boundary point k = (0, 0, 0.5)", "distance_to_the_next_valence_band_eV": 0.33}, "structure": {"cell": {"a": 10.859, "b": 9.437, "c": 5.411, "beta": 103.29}, "sites": [["As", "4i", 0.192, 0, 0.3944], ["Cl", "8j", 0.0773, 0.3589, 0.9413], ["F", "4i", 0.0346, 0, 0.2497], ["F", "4i", 0.3557, 0, 0.5231], ["F", "8j", 0.173, 0.1329, 0.5988], ["F", "8j", 0.2195, 0.1276, 0.1713]], "relaxed_in": "r²SCAN+rVV10", "starting_structure": "a guess, made by putting other elements into another crystal's structure, and relaxing or resizing it with learned potentials"}, "ground_state": {"method": "r²SCAN+rVV10", "program": "dft", "energy_above_hull_meV_per_atom": 9, "magnetic_order": "none"}, "notes_on_the_results": {"notes": ["Electrons, whose edge lies at the zone-boundary point k = (1, 0, 0): 6.69 mₑ along a, 8.90 along b and 250 normal to the ab plane, with a harmonic mean of 11.3. Their density-of-states mass, with all bands and valleys, is 14.7 mₑ. At the edge's own wavevector, the next band lies 3.02 eV higher. Among the states within 0.1 eV of the edge, that vertical distance falls to about 2.92 eV.", "The gap of these bands, 0.60 eV, is well under HSE06's with spin–orbit coupling, 1.59, so their edges may be other states than the real ones, or have other shapes.", "The remaining notes are on the crystal's structure and ground state.", "In our tests on crystals of molecules, so narrow a gap in r²SCAN+rVV10 was typically 25 to 40% narrower than HSE06's, which may itself be too narrow."], "on_the_method": {"known_error": "We have no test on crystals of molecules or on bands as narrow as its electrons' and holes', whose masses depend strongly on the functional, and whose real carriers often hop as small polarons."}}, "run_times": {"this_property": ["r²SCAN+rVV10 single point with band energies, 5 runs (18 atoms, 90 k-points): from 8 s (bands at 1 k-point) to 34 s (bands at 320 k-points) on 16 vCPUs (Intel Xeon), summing to 1.7 min.", "BoltzTraP2, band interpolation and Boltzmann transport (18 atoms, 3 bands, 328 irreducible k-points): 3 s on 4 vCPUs (AMD EPYC).", "Together these used 27 vCPU-minutes."]}}